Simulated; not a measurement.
{"material": "F-43m ZnSe(110) on Cmc2₁ Sr₂Nb₂O₇(010)", "family": "junctions of semiconductors and insulators", "design": {"substrate": "Sr2Nb2O7", "film": "ZnSe", "fit": 1}, "method": "One abrupt interface between two stoichiometric slabs in vacuum, at 0 K, with the film strained to the substrate. Indices are on the axes of each space group's standard setting. Each crystal was relaxed beforehand in r²SCAN+rVV10 in VASP. The learned potential PET-MAD ranked its faces and endings, and with D3 chose the arrangement, and but for magnetic metals and some other magnets set the film's thinning and inner displacements and each slab's far face, which DFT holds as they are. r²SCAN+rVV10 in our DFT code (PAW, 480 eV, dipole correction) relaxed up to 6 Å on each side of the interface, and the same atoms of each slab alone, for up to three pairs of endings. The values are those of the pair with the highest work of separation less the cost of its two cuts, which is the potential's less what the bare slabs gain in DFT. Band edges are those of the unstrained bulk crystals in HSE06, plus any spin–orbit shift from r²SCAN in VASP, lined up by the atoms' potentials in each slab's middle, and followed to the interface along any field there.", "check_against_measurements": {"summary": "The valence offsets were compared with published measurements on 103 pairs, whatever face was measured, and the conduction offsets on 40, many of them derived from measured gaps. They were 0.91 and 0.93 eV off (root mean square). Half of the valence offsets were within 0.38 eV, but 19 missed by over 1 eV, and the worst by 3.9 eV. Sorted afterwards, those with a face that is said to be made neutral by a partly filled plane, or with a warning of a field, did no better than predicting no change, and those with a gap of over 6 eV were about 1.2 eV off. The work and the dipole are unchecked. About a fifth of the library was added after this comparison: most of its magnets, ordered alloys and semimetals, every crystal of over 24 atoms, and those with Pr, Nd or a noble gas.", "properties": {"valence offset": {"bar": "missed, with a mean error in a change of 0.92 eV, against a bar of 0.35 and 1.76 for predicting no change", "least_change_taken_as_resolved": "0.95 eV"}, "conduction offset": {"bar": "missed, with a mean error in a change of 0.70 eV, against a bar of 0.35 and 1.42 for predicting no change", "least_change_taken_as_resolved": "0.95 eV"}}}, "known_limit": "Our DFT code often warns that a k-mesh, which is shifted off Γ, lacks the crystal's symmetry. For 107 bulk crystals with that warning, the HSE06 gaps were within 0.1 eV of VASP's. Its effect on the slabs is untested.", "warnings": ["Nothing tests how far the two crystals would react in time, or whether this interface could be grown. Other faces, endings or oxygen contents can give very different values."], "substrate": {"formula": "Sr2Nb2O7", "space_group": "Cmc2_1", "lattice_lengths_A": [3.961, 26.652, 5.713], "face": "(010)", "cells_in_the_ending": 1, "outer_planes_before_relaxing": "SrO, O at 0.4 Å, Nb at 1.4 Å, O at 1.7 Å", "on_the_relaxed_bare_face": "each element's outermost atom lies at a depth of 0.0 Å for O, 0.7 Å for Sr and 1.3 Å for Nb", "hse06_gap_eV": 4.05, "r2scan_rvv10_gap_without_spin_orbit_coupling_eV": 3.18, "spin_orbit_coupling_included": true, "bare_ionisation_energy_eV": 7.7, "bare_electron_affinity_eV": 3.65}, "film": {"formula": "ZnSe", "space_group": "F-43m", "lattice_lengths_A": [5.645, 5.645, 5.645], "face": "(110)", "cells_in_the_ending": 1, "outer_planes_before_relaxing": "ZnSe, ZnSe at 2.0 Å", "on_the_relaxed_bare_face": "each element's outermost atom lies at a depth of 0.0 Å for Se and 0.6 Å for Zn", "note": "The lattice lengths are the unstrained crystal's, and the bare levels the strained film's.", "hse06_gap_eV": 2.34, "r2scan_rvv10_gap_without_spin_orbit_coupling_eV": 1.87, "spin_orbit_coupling_included": true, "bare_ionisation_energy_eV": 6.17, "bare_electron_affinity_eV": 3.83}, "fit": "1 cell of ZnSe(110) on 1 of Sr₂Nb₂O₇(010), with [1-10] along [100], in 22.6 Å² and 64 atoms; the film is strained by +1.2% and −0.8% in the plane and −0.3% along its normal", "values": {"valence_offset_eV": 2.95, "conduction_offset_eV": 1.24, "work_of_separation_J_per_m2": 0.78, "shortest_distance_across_A": 2.08, "interface_dipole_eV": 1.42, "alignment": "staggered (type II), with the lower conduction edge in Sr₂Nb₂O₇ and the higher valence edge in ZnSe"}, "standard_errors": {}, "definitions": {"valence_offset_eV": "The film's valence edge less the substrate's.", "conduction_offset_eV": "The film's conduction edge less the substrate's.", "work_of_separation_J_per_m2": "The energy to part the interface into two relaxed slabs, with the film still strained.", "shortest_distance_across_A": "The shortest distance between an atom of the substrate and one of the film.", "interface_dipole_eV": "How far joining raises the film's levels against the substrate's, from where a common vacuum level puts them."}, "search": ["the learned potential PET-MAD, with D3's dispersion, relaxed 32 placings, and has a work of separation of 0.78 J/m² for this one", "Sr₂Nb₂O₇ ends, before relaxing and in one cell of its face, in SrO, O at 0.4 Å, Nb at 1.4 Å, O at 1.7 Å", "ZnSe ends, before relaxing and in one cell of its face, in ZnSe, ZnSe at 2.0 Å"], "other_endings": [], "bonding": "shortest distance across 2.08 Å (Zn–O, the film's atom first); contacts within 1.17 times their covalent radii and 0.7 Å of both atoms' shortest: Zn–O 4.4 per nm² at 2.08 Å, Se–Sr 4.4 per nm² at 3.11 Å", "structure": {"cell_A": [[3.961, 0.0, 0.0], [0.0, 5.713, 0.0], [0.0, 0.0, 60.48]], "symbols": "O Sr O Nb O O O Nb Sr O O O O Sr Nb O O O Nb O Sr O O Sr O Nb O O O Nb Sr O O O O Sr Nb O O O Nb O Sr O Zn Se Zn Se Zn Se Zn Se Zn Se Zn Se Zn Se Zn Se Zn Se Zn Se", "substrate_atoms": 44, "positions_from_the_learned_potential_A": [[0.0, 1.04, 7.89], [1.98, 2.41, 8.58], [0.0, 3.89, 8.27], [0.0, 5.46, 9.17], [1.98, 5.67, 9.55], [0.0, 1.75, 10.57], [0.0, 4.61, 11.12], [0.01, 2.88, 12.03], [1.99, 0.02, 12.18], [1.98, 2.99, 12.26], [0.0, 1.42, 13.37], [0.0, 4.28, 13.79], [1.98, 0.14, 14.88], [1.98, 2.87, 14.96], [0.0, 0.01, 15.13], [0.0, 1.74, 16.05], [0.0, 4.56, 16.55], [1.98, 2.88, 17.61], [0.0, 2.69, 17.91], [0.0, 1.18, 18.92], [1.98, 5.35, 19.08], [3.96, 3.9, 19.32], [1.98, 1.04, 21.16], [0.0, 2.5, 21.41], [1.98, 4.04, 21.56], [1.98, 5.55, 22.58], [0.0, 0.03, 22.88], [1.98, 1.7, 23.93], [1.98, 4.6, 24.43], [1.98, 2.86, 25.35], [3.96, 0.02, 25.53], [0.0, 3.0, 25.6], [1.98, 1.42, 26.7], [1.98, 4.28, 27.11], [3.96, 0.13, 28.23], [3.96, 2.86, 28.25], [1.98, 5.71, 28.46], [1.98, 1.78, 29.32], [1.98, 4.58, 29.92], [0.0, 2.86, 30.93], [1.99, 2.58, 31.22], [1.98, 0.97, 31.96], [0.0, 5.21, 32.16], [1.98, 3.75, 32.74], [0.01, 5.45, 51.95], [1.99, 4.31, 52.59], [1.99, 3.02, 50.53], [0.01, 1.58, 50.43], [0.01, 0.14, 48.43], [1.99, 4.41, 48.48], [1.99, 3.01, 46.47], [0.01, 1.58, 46.47], [0.01, 0.15, 44.48], [1.99, 4.43, 44.48], [1.99, 3.01, 42.49], [0.01, 1.58, 42.49], [0.01, 0.15, 40.5], [1.99, 4.43, 40.5], [1.99, 3.02, 38.49], [0.01, 1.58, 38.54], [0.01, 0.16, 36.56], [1.99, 4.44, 36.51], [1.99, 2.87, 34.62], [0.0, 1.51, 34.57]], "relaxed_positions_A": [[0.0, 1.04, 7.89], [1.98, 2.41, 8.58], [0.0, 3.89, 8.27], [0.0, 5.46, 9.17], [1.98, 5.67, 9.55], [0.0, 1.75, 10.57], [0.0, 4.61, 11.12], [0.01, 2.88, 12.03], [1.99, 0.02, 12.18], [1.98, 2.99, 12.26], [0.0, 1.42, 13.37], [0.0, 4.28, 13.79], [1.98, 0.14, 14.88], [1.98, 2.87, 14.96], [0.0, 0.01, 15.13], [0.0, 1.74, 16.05], [0.0, 4.56, 16.55], [1.98, 2.88, 17.61], [0.0, 2.69, 17.91], [0.0, 1.18, 18.92], [1.98, 5.35, 19.08], [3.96, 3.9, 19.32], [1.98, 1.04, 21.16], [0.0, 2.5, 21.41], [1.98, 4.04, 21.56], [1.98, 5.55, 22.58], [0.0, 0.03, 22.88], [1.98, 1.7, 23.93], [1.98, 4.6, 24.43], [1.98, 2.86, 25.35], [3.96, 0.02, 25.53], [0.0, 3.0, 25.6], [1.98, 1.42, 26.7], [1.98, 4.28, 27.11], [3.96, 0.13, 28.22], [3.96, 2.87, 28.27], [1.98, 5.71, 28.46], [1.98, 1.77, 29.33], [1.98, 4.57, 29.9], [0.0, 2.88, 30.93], [1.98, 2.6, 31.23], [1.98, 0.98, 31.96], [0.0, 5.24, 32.22], [1.98, 3.74, 32.76], [0.0, 5.46, 51.98], [1.98, 4.32, 52.62], [1.99, 3.03, 50.56], [0.0, 1.59, 50.46], [0.01, 0.15, 48.47], [1.98, 4.43, 48.51], [1.98, 3.02, 46.51], [0.0, 1.59, 46.51], [0.0, 0.16, 44.52], [1.98, 4.44, 44.52], [1.98, 3.02, 42.53], [0.0, 1.59, 42.53], [0.0, 0.16, 40.54], [1.98, 4.44, 40.54], [1.98, 3.03, 38.53], [0.0, 1.6, 38.57], [0.0, 0.18, 36.6], [1.98, 4.45, 36.53], [1.98, 2.88, 34.65], [0.0, 1.52, 34.6]], "largest_force_eV_per_A": 0.053}, "run_times": ["structure search with the learned potential PET-MAD and D3 (64 atoms): 144 s on 16 vCPUs (AMD EPYC).", "r²SCAN+rVV10 potentials and edges of a bulk crystal in our DFT code, 2 runs (2 to 22 atoms): 5 to 8 s each on 16 vCPUs (AMD EPYC, Intel Xeon).", "HSE06 band edges of a bulk crystal in our DFT code (22 atoms): 18 s on 60 vCPUs (AMD EPYC).", "HSE06 band edges of a bulk crystal in our DFT code (2 atoms): 6 s on 16 vCPUs (AMD EPYC).", "r²SCAN+rVV10 relaxation of a slab in our DFT code, 3 runs (20 to 64 atoms): 27 to 264 s each on 16 vCPUs (AMD EPYC).", "r²SCAN+rVV10 single point of a slab in our DFT code, 3 runs (20 to 64 atoms): 15 to 74 s each on 16 vCPUs (AMD EPYC)."]}